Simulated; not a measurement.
{"film": "amorphous In–Ga–Zn oxide (In:Ga:Zn = 2:2:1)", "defect": "one F in place of an O", "series": "F atoms in place of O in amorphous In–Ga–Zn oxide (In:Ga:Zn = 2:2:1), from site to site", "method": "Plane-wave PAW DFT in our DFT code, at the one k-point (¼, ¼, ¼) and at the film's own fixed lattice. r²SCAN found the structures, with the middle of a smooth cutoff at 330 eV in the searches and then at 540 eV. HSE06, DD-PBE0 and HISS are single points at those structures, at 510 eV. DD-PBE0 has 1/ε∞ = 0.278 of exact exchange, by the film's calculated ε∞, and HISS is a double range-separated hybrid. An even number of electrons was relaxed without spin, and then tested for a lower magnetic state in r²SCAN, but not in the hybrids. \"HSE06, relaxed\" is no single point, but has each structure converged again in HSE06. At each charge DFT relaxed starting structures about the site. Where a first round of those gave a form of the wanted sort, with an even number of electrons, a learned potential proposed more. The lowest form of that sort was taken, which needn't be the lowest in the cell. Where hops were searched, it then settled, step by step, into any lower minimum that it reaches with its charge kept, either over less than 0.2 eV or, if that minimum is no hop away, by a way no higher than its lowest hop. The film wasn't annealed about it. At +1 it's the ion F⁻ at the chosen O's site, or within 2.5 Å of it. At −1, r²SCAN searched for a form that traps two further electrons on metals, of which one lies within 4.2 Å of that site or of the ion. Where there is none, or the level (+1/−1) lies over the conduction edge, it's a shallow donor as far as this search shows, and any such trap is at most metastable. Its starts had the ion at or beside its site, so that form and level are for an ion that has had no time to diffuse away. Parting into a neutral vacancy and a distant ion is often lower, and is estimated apart, where both were calculated. That adds the vacancy's formation energy to that of the added ion that is its cell's lowest in r²SCAN, with no interaction or barrier. Charge 0 wasn't searched, since all three traps of one electron that we tested gave it to the band in a larger cell. A hop moves the defect by over 1.5 Å, or changes which anions are bonded to each other. It keeps its charge all the way, and in r²SCAN has a barrier back of at least 0.15 eV. Ways on which the charge leaves for a band weren't aimed at, and don't count. A move of under 2.5 Å counts only if the ion both loses a metal and gains one. Changing places with an O was hardly searched. A hop may only cross the void that it's in, and leaving that can take several times as much, so the lowest doesn't show how mobile it is. Its hops were aimed at places between the film's atoms. Most leave its own site vacant, though an O may move in. Those by way of a second vacancy, which may be far lower, weren't searched. A hop's barrier is r²SCAN's highest saddle over the start, with no zero-point energy or correction for images. Where it has several, those within 0.1 eV of that one were tested too, and some lower ones, as where its prefactor is large. Its rate adds the waiting time over any of them that lengthens the wait by a quarter or more in some method. An untested one may still be the slowest. A rate is along that one way, and counts no time in any minimum but the start. A hop's end may fall further. A single hop may be undone, so these aren't the activation energies of diffusion. Climbing-image nudged elastic bands (NEBs) ran towards the likeliest neighbouring minima. A saddle was sought at each hump, and any that converged was relaxed down both sides, until saddles, or NEBs with no hump, joined the two ends, or a few rounds had run. The lowest hops found are given, with each sort of end in turn. Rates are from harmonic transition-state theory with quantum modes and no thermal expansion, times Skodje and Truhlar's tunnelling factor for a parabolic barrier. A prefactor is one saddle's rate divided by exp(−barrier/kT), so it includes the zero-point energy, which the barrier leaves out. Every method's rate has r²SCAN's prefactor, in which any other mode within 15 cm⁻¹ of zero counts as 15. The modes are the whole cell's, at the lower cutoff. Structures and charges are r²SCAN's. A way that was still unjoined after a few rounds of NEBs was dropped, unless those put it under every joined hop, in which case more were run. In, Ga and Zn count as bonded to O, F or N within 2.65, 2.35 and 2.5 Å, and to Cl within 0.35 more. Two anions are bonded within 2.1 Å, or 2.3 with Cl. A metal's count of O leaves out an added O₂. Its bond to O is broken or made if it passes that length by 0.15 Å on both sides.", "film's_making": "The film is modelled by 8 cubic, periodic and stoichiometric cells of 168 atoms, with no surface and no hydrogen of their own. A learned potential cooled each from a melt, at 10 K/ps from 1,900 to 700 K, at no pressure. r²SCAN relaxed the cells to zero pressure, though a cube keeps a shear stress of about 1 GPa, and aged them: it put a vacancy (neutral, and +2) or a proton at each O, or a hydride beside each metal atom, relaxed, undid that and relaxed again, and kept any form that was over 0.04 eV lower with no O–O or metal–metal bond. A wider search can still find lower ones. A sputtered or ALD film isn't made so, and its structure may differ.", "known_errors": "At 14 sites of seven such defects in two compositions, r²SCAN's search was repeated with about twice the starts and paths. Two, of F and Cl in an O's place, found lower starts and hadn't ended. Of the others' 14 lowest barriers, eight stayed within 0.05 eV, and six fell, by 3 to 23%, so a lower hop is often missed. Converged again in cells four times as large, in r²SCAN at the lower cutoff, 13 barriers moved by 0.06 eV (root mean square; 4% of their mean), and one of them by about 20%. Another, which moves 26 atoms, didn't converge there. At the same structures, 94 r²SCAN barriers, none of them O₂'s, differed in VASP by 0.05 eV (root mean square; 4% of their mean), and the oxide ion's by 9%. Against the RPA at the same structures, 131 barriers of F, Cl, N₂ and the oxide ion differed by 8% in r²SCAN, 4% in HSE06, 5% in DD-PBE0 and 14% in HISS (root mean squares, over their mean of 1.3 eV). These defects' prefactors weren't tested, and nor was the harmonic approximation.", "lab_check": "We know of no measured barrier or rate that is surely this defect's, so these values are unchecked.", "cell": {"atoms": "In28 Ga28 Zn14 O98", "side_Å": 12.98, "film's_density_g/cm³": 5.88}, "site": "cell 8, site 164 (InGaZn), an O that was chosen at random, apart from its cell's others", "charges": [{"charge": "+1", "start": {"it_is": "a fluoride ion", "its_anions": [{"atom": "F", "its_metals_(and_how_many_O_each_has)": "Ga at 1.94 Å (4 O), Zn at 2.27 Å (4 O), In at 2.44 Å (5 O)", "Bader_charge_e": -0.81}]}, "search": "18 relaxations at neighbouring places, 13 NEBs and 14 saddles, some of which may be the same", "hops": [{"hop": "F moves to another place", "its_move_Å": 4.23, "its_metals": {"kept": "none", "lost": "InGaZn", "gained": "InGaZn"}, "from_its_site_at_the_start_and_the_end_Å": [0.4, 4.2], "an_O_ends_within_1_Å_of_where_it_was": false, "saddles_on_the_way": 2, "film's_change": {"furthest_move": "F by 4.23 Å", "move_over_0.5_Å": "1 F and 2 O", "bonds_broken": "1 In–O"}, "saddle": {"its_unstable_mode_moves_most": "F", "its_anions": [{"atom": "F", "its_metals_(and_how_many_O_each_has)": "Ga at 2.05 Å (4 O), In at 2.56 Å (5 O)", "Bader_charge_e": -0.82}], "atoms_within_3.5_Å_of_the_moving_F_xyz": "F 0.00 0.00 0.00; Ga -0.58 -1.10 1.63; O -2.09 -0.06 1.45; In 1.37 -2.16 -0.18; O 1.27 -1.36 1.76; O 2.07 -0.63 -1.46; Ga 2.38 0.94 -0.53; O -1.14 2.39 -0.38; Zn 0.14 2.47 1.19; O -0.76 -2.69 0.57; O 2.06 1.68 1.24; In -2.79 1.11 -0.23; Zn -0.06 2.19 -2.20; O 1.83 2.30 -1.59; Zn 2.29 0.12 2.43", "imaginary_wavenumber_cm⁻¹": 86}, "end": {"it_is": "a fluoride ion", "its_anions": [{"atom": "F", "its_metals_(and_how_many_O_each_has)": "Zn at 2.00 Å (4 O), Ga at 2.01 Å (4 O), In at 2.24 Å (5 O)", "Bader_charge_e": -0.8}]}, "end_over_the_start_eV": {"r²SCAN": 0.96, "HSE06": 0.91, "DD-PBE0": 0.88, "HISS": 0.82, "HSE06, relaxed": 0.92}, "barrier_eV": {"r²SCAN": 1.35, "HSE06": 1.41, "DD-PBE0": 1.43, "HISS": 1.56, "HSE06, relaxed": 1.42}, "barrier's_range_across_methods": {"eV": 0.21, "percent_of_their_mean": 15}, "zero-point_change_eV": -0.03, "rates": {"100 °C": {"prefactor_THz": 6.0, "log10_of_the_rate_per_second": {"r²SCAN": -5.4, "HSE06": -6.2, "DD-PBE0": -6.6, "HISS": -8.3, "HSE06, relaxed": -6.4}, "range_in_decades": 2.9}, "250 °C": {"prefactor_THz": 5.3, "log10_of_the_rate_per_second": {"r²SCAN": -0.2, "HSE06": -0.8, "DD-PBE0": -1.1, "HISS": -2.3, "HSE06, relaxed": -0.9}, "range_in_decades": 2.0}, "400 °C": {"prefactor_THz": 5.1, "log10_of_the_rate_per_second": {"r²SCAN": 2.6, "HSE06": 2.2, "DD-PBE0": 2.0, "HISS": 1.0, "HSE06, relaxed": 2.1}, "range_in_decades": 1.6}}}], "barriers_of_the_other_hops_that_were_found,_in_r²SCAN_at_the_lower_cutoff_eV": [2.08, 2.46, 2.57, 2.57, 2.58, 2.73, 2.75, 2.86]}], "note_on_the_runs": "A run of rough relaxations has up to four, with the time of all and the steps of the longest.", "run_times": ["rough r²SCAN relaxations of a search, in our DFT code, 5 runs (168 atoms): 379 to 1,731 s each on 4 vCPUs (AMD EPYC).", "rough r²SCAN bands, with their saddles and descents, in our DFT code, 13 runs (168 atoms): 532 to 4,903 s each on 4 vCPUs (AMD EPYC, Intel Xeon).", "r²SCAN saddle search and single point, in our DFT code (168 atoms): 250 s on 8 vCPUs (AMD EPYC).", "single points in HSE06, DD-PBE0, HISS, with the search for lower states, in our DFT code, 2 runs (168 atoms): 64 to 67 s each on one H100.", "HSE06 saddle search and single point, in our DFT code (168 atoms): 38 s on one H100.", "r²SCAN relaxation and single point, in our DFT code (168 atoms): 205 s on 8 vCPUs (AMD EPYC).", "HSE06 relaxation and single point, in our DFT code (168 atoms): 24 s on one H100.", "the whole cell's rough r²SCAN force constants, by finite differences, in our DFT code, 2 runs (168 atoms): 205 to 228 s each on one H100."]}